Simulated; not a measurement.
{"material": "I4/mmm VNi₃(101) on F-43m GaP(110)", "family": "metals on semiconductors and insulators", "design": {"substrate": "GaP", "film": "VNi3", "fit": 1}, "method": "One abrupt interface between two stoichiometric slabs in vacuum, at 0 K, with the film strained to the substrate. Indices are on the axes of each space group's standard setting. Each crystal was relaxed beforehand in r²SCAN+rVV10 in VASP. The learned potential PET-MAD ranked its faces and endings, and with D3 chose the arrangement, and but for magnetic metals and some other magnets set the film's thinning and inner displacements and each slab's far face, which DFT holds as they are. r²SCAN+rVV10 in our DFT code (PAW, 480 eV, dipole correction) relaxed up to 6 Å on each side of the interface, and the same atoms of each slab alone, for up to three pairs of endings. The values are those of the pair with the highest work of separation less the cost of its two cuts, which is the potential's less what the bare slabs gain in DFT. Band edges are those of the unstrained bulk crystals in HSE06, plus any spin–orbit shift from r²SCAN in VASP, lined up by the atoms' potentials in each slab's middle, and followed to the interface along any field there.", "check_against_measurements": {"summary": "The barriers were compared with published measurements on 249 pairs, whatever face was measured and with a pair's two barriers related by its measured gap, and were 0.45 eV off for electrons and 0.53 for holes (root mean square), with the largest misses on wide gaps. Their differences between two substrates under one metal beat predicting none, though for electrons only narrowly without the gaps of over 5 eV, but those between two metals on one substrate didn't: they were 0.44 eV off against 0.38, though 70% of those measured at 0.2 eV or more had the right sign. The works were compared with those of 62 pairs, mostly from liquid drops on ceramics or glass and then raised by 28% (the median by which the solid metals' calculated surface energies exceed their liquids' measured surface tensions), and were 0.76 J/m² too high on average, most of all on nitrides, SiC and diamond, and their differences were worse than predicting none (1.04 against 0.54 J/m²). The dipole is unchecked. Where two metals' barriers were calculated to differ by 0.65 eV or more, the measured difference was typically a third of that, so a ranking of metals is the calculation's, and may not hold in real contacts. The 25 electron barriers that were calculated at 0.6 eV or less, with 1.5 eV or more for holes, were 0.5 eV too low on average. About a fifth of the library was added after this comparison: most of its magnets, ordered alloys and semimetals, every crystal of over 24 atoms, and those with Pr, Nd or a noble gas. Eleven electron barriers with those metals, seven of them Cr's, were then 0.77 eV off, or 0.43 without Cr on BN, which was 2.2 eV too low. Three more were stopped unfinished.", "properties": {"electron barrier": {"bar": "missed, with an error in a change of substrate of 0.63 eV, against a bar of 0.40 and 1.31 for predicting no change", "least_change_taken_as_resolved": "0.65 eV"}, "hole barrier": {"bar": "missed, with an error in a change of substrate of 0.80 eV, against a bar of 0.40 and 1.71 for predicting no change", "least_change_taken_as_resolved": "0.8 eV"}}, "failed": {"a barrier's change between two metals on one substrate": "an error of 0.44 eV, against a bar of 0.40 and 0.38 for predicting no change", "work of separation": "an error in a change of 1.04 J/m², against a bar of 0.45 and 0.54 for predicting no change"}}, "known_limit": "Against measurements of liquid metals on crystals with a gap, this method's works of separation did worse than predicting no change. They are those of ideal, clean faces, and can be many times the measured ones, above all on diamond, SiC and nitrides. Our DFT code often warns that a k-mesh, which is shifted off Γ, lacks the crystal's symmetry. For 107 bulk crystals with that warning, the HSE06 gaps were within 0.1 eV of VASP's. Its effect on the slabs is untested.", "warnings": ["Nothing tests how far the two crystals would react in time, or whether this interface could be grown. Other faces, endings or oxygen contents can give very different values."], "caution": "Some of these results are doubtful; see the notes after them.", "substrate": {"formula": "GaP", "space_group": "F-43m", "lattice_lengths_A": [5.434, 5.434, 5.434], "face": "(110)", "cells_in_the_ending": 1, "outer_planes_before_relaxing": "GaP, GaP at 1.9 Å", "on_the_relaxed_bare_face": "each element's outermost atom lies at a depth of 0.0 Å for P and 0.6 Å for Ga", "hse06_gap_eV": 2.21, "r2scan_rvv10_gap_without_spin_orbit_coupling_eV": 1.79, "spin_orbit_coupling_included": true, "bare_ionisation_energy_eV": 5.75, "bare_electron_affinity_eV": 3.54}, "film": {"formula": "VNi3", "space_group": "I4/mmm", "lattice_lengths_A": [3.484, 3.484, 7.109], "face": "(101)", "cells_in_the_ending": 1, "outer_planes_before_relaxing": "Ni, V at 0.8 Å, Ni at 1.6 Å, Ni at 2.3 Å", "on_the_relaxed_bare_face": "each element's outermost atom lies at a depth of 0.0 Å for Ni and 0.8 Å for V", "note": "The lattice lengths are the unstrained crystal's, and the bare levels the strained film's.", "bare_work_function_eV": 4.72}, "fit": "3 cells of VNi₃(101) on 2 of GaP(110), with [13-1] along [1-1-2], in 41.8 Å² and 88 atoms; the film is strained by +4.0% and −2.9% in the plane and −0.8% along its normal", "values": {"electron_barrier_eV": 1.38, "hole_barrier_eV": 0.83, "work_of_separation_J_per_m2": 3.47, "shortest_distance_across_A": 2.26, "interface_dipole_eV": -0.2}, "standard_errors": {"work_of_separation_J_per_m2": 0.03, "electron_barrier_eV": 0.1, "hole_barrier_eV": 0.1, "interface_dipole_eV": 0.1, "shortest_distance_across_A": 0.09}, "definitions": {"electron_barrier_eV": "The substrate's conduction edge less the Fermi level.", "hole_barrier_eV": "The Fermi level less the substrate's valence edge.", "work_of_separation_J_per_m2": "The energy to part the interface into two relaxed slabs, with the film still strained.", "shortest_distance_across_A": "The shortest distance between an atom of the substrate and one of the film.", "interface_dipole_eV": "How far joining raises the film's levels against the substrate's, from where a common vacuum level puts them.", "standard_errors": "Rough allowances for tied endings, a field in a slab, charge in r²SCAN's bands or a semimetal's gap on the k-mesh. They aren't statistical, and leave out the method's own error."}, "search": ["the learned potential PET-MAD, with D3's dispersion, relaxed 30 placings of 3 pairs of endings, and has a work of separation of 3.49 J/m² for this one", "GaP ends, before relaxing and in one cell of its face, in GaP, GaP at 1.9 Å", "VNi₃ ends, before relaxing and in one cell of its face, in Ni, V at 0.8 Å, Ni at 1.6 Å, Ni at 2.3 Å"], "other_endings": ["in the same DFT with VNi₃ ending in Ni, Ni at 0.8 Å, V at 1.6 Å, Ni at 2.3 Å, which ranks 0.05 J/m² behind: electron barrier 1.18 eV, hole barrier 1.04 eV, dipole +0.01 eV and work of separation 3.41 J/m², with a bare work function of 4.72 eV for VNi₃ and Ni–P nearest across (its joined cell's furthest atom, of P, moved 1.37 Å; less sure, for a rearranged joined cell and the start of a reaction or of mixing)", "in the same DFT with VNi₃ ending in V, Ni at 0.8 Å, Ni at 1.6 Å, Ni at 2.3 Å, which ranks 0.58 J/m² behind: electron barrier 1.57 eV, hole barrier 0.64 eV, dipole −1.50 eV and work of separation 2.93 J/m², with a bare work function of 3.61 eV for VNi₃ and Ni–P nearest across (its joined cell's furthest atom, of P, moved 2.69 Å; less sure, for a rearranged joined cell)", "another pair of endings ties with the first, in this ranking or in the potential's alone, so its values could have come first"], "bonding": "shortest distance across 2.26 Å (Ni–Ga, the film's atom first); contacts within 1.17 times their covalent radii and 0.7 Å of both atoms' shortest: Ni–Ga 12.0 per nm² at 2.26–2.48 Å, Ni–P 14.4 per nm² at 2.28–2.57 Å, V–P 7.2 per nm² at 2.37–2.49 Å, V–Ga 7.2 per nm² at 2.60–2.88 Å", "structure": {"cell_A": [[3.843, 5.434, 0.0], [-3.843, 5.434, 0.0], [0.0, 0.0, 44.8]], "symbols": "Ga P Ga P Ga P Ga P Ga P Ga P Ga P Ga P Ga P Ga P Ga P Ga P Ga P Ga P Ga P Ga P Ga P Ga P Ga P Ga P Ni Ni V Ni Ni Ni V Ni Ni Ni V Ni Ni Ni V Ni Ni Ni V Ni Ni Ni V Ni Ni Ni V Ni Ni Ni V Ni Ni Ni V Ni Ni Ni V Ni Ni Ni V Ni Ni Ni V Ni", "substrate_atoms": 40, "positions_from_the_learned_potential_A": [[-1.93, 7.77, 7.88], [-0.01, 1.2, 7.28], [-0.0, 0.0, 9.33], [1.92, 4.08, 9.41], [-1.92, 8.14, 11.34], [-0.0, 1.34, 11.31], [0.0, 0.0, 13.24], [1.92, 4.08, 13.24], [1.92, 2.72, 15.16], [-0.0, 1.36, 15.16], [0.0, 0.0, 17.08], [1.92, 4.08, 17.08], [1.92, 2.72, 19.01], [-0.0, 1.36, 19.01], [3.8, 5.46, 20.96], [1.94, 4.03, 20.99], [-1.84, 8.09, 22.95], [-0.02, 1.41, 22.89], [-0.85, 1.3, 25.15], [-1.41, 8.69, 25.27], [1.92, 7.77, 7.88], [-0.01, 6.64, 7.28], [-0.0, 5.44, 9.33], [-1.92, 4.08, 9.41], [1.92, 8.14, 11.34], [-0.0, 6.77, 11.31], [0.0, 5.43, 13.24], [-1.92, 4.08, 13.24], [-1.92, 2.72, 15.16], [-0.0, 6.79, 15.16], [0.0, 5.43, 17.08], [-1.92, 4.08, 17.08], [-1.92, 2.72, 19.01], [-0.0, 6.79, 19.01], [0.03, 5.37, 20.85], [-1.95, 4.13, 20.86], [-1.93, 2.75, 22.7], [0.07, 6.72, 22.71], [0.1, 5.42, 24.64], [-1.8, 4.0, 24.73], [0.37, 5.1, 37.52], [-1.14, 3.29, 36.74], [1.17, 3.29, 36.15], [-0.41, 5.1, 35.25], [-1.94, 3.29, 34.5], [0.37, 3.29, 33.78], [-1.2, 5.1, 32.98], [1.08, 5.1, 32.22], [-0.46, 3.29, 31.45], [-2.01, 5.11, 30.67], [0.27, 5.11, 29.91], [-1.27, 3.29, 29.18], [0.98, 3.29, 28.32], [-0.52, 5.14, 27.58], [-2.1, 6.9, 26.8], [0.19, 3.37, 25.96], [0.37, 1.48, 37.52], [2.7, 5.1, 36.74], [-2.67, 5.11, 36.15], [-0.41, 1.48, 35.25], [1.9, 5.1, 34.5], [-3.47, 5.1, 33.78], [2.64, 6.92, 32.98], [-2.76, 6.91, 32.22], [3.38, 5.1, 31.45], [1.84, 6.91, 30.69], [0.27, 1.47, 29.92], [2.55, 5.11, 29.13], [-2.82, 5.09, 28.31], [-0.49, 1.44, 27.58], [-2.01, 3.24, 26.95], [0.25, 10.18, 25.94], [0.37, 8.73, 37.52], [-1.14, 6.92, 36.74], [1.17, 6.92, 36.15], [-0.41, 8.73, 35.25], [-1.94, 6.92, 34.5], [0.37, 6.92, 33.78], [-1.2, 8.73, 32.98], [1.08, 8.73, 32.22], [-0.46, 6.91, 31.45], [1.83, 3.29, 30.66], [0.27, 8.73, 29.93], [-1.31, 6.91, 29.11], [1.03, 6.91, 28.41], [-0.55, 8.73, 27.7], [1.76, 5.13, 26.79], [0.2, 7.11, 26.17]], "relaxed_positions_A": [[-1.93, 7.77, 7.88], [-0.01, 1.2, 7.28], [-0.0, 0.0, 9.33], [1.92, 4.08, 9.41], [-1.92, 8.14, 11.34], [-0.0, 1.34, 11.31], [0.0, 0.0, 13.24], [1.92, 4.08, 13.24], [1.92, 2.72, 15.16], [0.0, 1.36, 15.16], [0.0, 0.0, 17.08], [1.92, 4.08, 17.08], [1.92, 2.72, 19.01], [0.0, 1.36, 19.01], [3.79, 5.48, 20.98], [1.94, 4.03, 20.99], [-1.85, 8.1, 22.97], [-0.04, 1.44, 22.91], [-0.87, 1.3, 25.17], [-1.4, 8.71, 25.3], [1.92, 7.77, 7.88], [-0.01, 6.64, 7.28], [-0.0, 5.44, 9.33], [-1.92, 4.08, 9.41], [1.92, 8.14, 11.34], [-0.0, 6.77, 11.31], [0.0, 5.43, 13.24], [-1.92, 4.08, 13.24], [-1.92, 2.72, 15.16], [0.0, 6.79, 15.16], [0.0, 5.43, 17.08], [-1.92, 4.08, 17.08], [-1.92, 2.72, 19.01], [0.0, 6.79, 19.01], [0.02, 5.37, 20.85], [-1.97, 4.15, 20.86], [-1.96, 2.77, 22.7], [0.06, 6.72, 22.71], [0.02, 5.43, 24.65], [-1.82, 4.0, 24.73], [0.35, 5.09, 37.58], [-1.16, 3.28, 36.8], [1.16, 3.28, 36.21], [-0.42, 5.09, 35.31], [-1.96, 3.28, 34.56], [0.35, 3.28, 33.83], [-1.22, 5.09, 33.04], [1.07, 5.09, 32.28], [-0.48, 3.28, 31.5], [-2.02, 5.1, 30.72], [0.28, 5.1, 29.97], [-1.26, 3.29, 29.21], [0.99, 3.28, 28.36], [-0.48, 5.14, 27.62], [-2.06, 6.87, 26.82], [0.24, 3.36, 26.01], [0.35, 1.47, 37.58], [2.68, 5.09, 36.8], [-2.68, 5.09, 36.21], [-0.42, 1.47, 35.31], [1.88, 5.09, 34.56], [-3.49, 5.09, 33.83], [2.63, 6.9, 33.04], [-2.78, 6.9, 32.28], [3.37, 5.09, 31.5], [1.83, 6.9, 30.74], [0.28, 1.46, 29.96], [2.56, 5.1, 29.16], [-2.8, 5.07, 28.37], [-0.46, 1.43, 27.59], [-1.99, 3.24, 26.97], [0.29, 10.22, 26.0], [0.35, 8.72, 37.58], [-1.16, 6.9, 36.8], [1.16, 6.91, 36.21], [-0.42, 8.72, 35.31], [-1.96, 6.9, 34.56], [0.35, 6.9, 33.83], [-1.22, 8.72, 33.04], [1.07, 8.72, 32.28], [-0.48, 6.9, 31.5], [1.82, 3.28, 30.7], [0.28, 8.72, 29.98], [-1.3, 6.9, 29.15], [1.05, 6.92, 28.46], [-0.52, 8.71, 27.71], [1.78, 5.13, 26.83], [0.27, 7.06, 26.21]], "largest_force_eV_per_A": 0.018}, "notes_on_the_results": {"warnings": ["The joined cell has rearranged, moving an atom of Ga in GaP by 1.6 Å, and another search could end elsewhere.", "The crystals have begun to react or mix, and the values include that. These atoms have lost at least half of their shortest bonds to their own crystal, and are bonded to the other: 1 P of GaP (from Ga to Ni)."]}, "run_times": ["structure search with the learned potential PET-MAD and D3 (88 atoms): 182 s on 16 vCPUs (AMD EPYC).", "r²SCAN+rVV10 potentials and edges of a bulk crystal in our DFT code (2 atoms): 3 s on 16 vCPUs (AMD EPYC).", "HSE06 band edges of a bulk crystal in our DFT code (2 atoms): 8 s on 16 vCPUs (Intel Xeon).", "r²SCAN+rVV10 relaxation of a slab in our DFT code, 7 runs (40 to 88 atoms): 33 to 1,247 s each on 16 vCPUs (AMD EPYC).", "r²SCAN+rVV10 single point of a slab in our DFT code, 7 runs (40 to 88 atoms): 38 to 716 s each on 16 vCPUs (AMD EPYC, Intel Xeon)."]}